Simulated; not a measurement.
{"formula": "KPaS3", "space_group": "R-3", "property": "effective masses", "method": {"name": "r²SCAN+rVV10 without spin–orbit coupling or phonons, as the bare bands' conductivity masses, averaged over each edge's carriers at 300 K", "program": "The DFT code and BoltzTraP2 26.3.1"}, "notes": ["A carrier's mass is the harmonic mean over directions.", "The distance to the next band is the least at one k-point, among the states within 0.1 eV of the edge.", "A density-of-states mass gives the effective density of states at 300 K, and can lie under the conductivity mass where a band isn't parabolic.", "Values are capped at 50 mₑ. A heavier mass is only rough, and the interpolation's noise can make it far too light.", "In reality an actinide's 5f bands are much changed by spin–orbit coupling and by correlation, which are left out, so the figures for any edge that is made of them are only a rough guide.", "Coordinates of k are in the reciprocal axes of the conventional cell.", "The remaining notes are on the crystal's structure and ground state.", "Few compounds of Pa have been made, so a missing competing phase is likelier than usual.", "The gap in r²SCAN+rVV10 is typically 20 to 30% too narrow, by our tests.", "With spin–orbit coupling a gap in r²SCAN+rVV10 is usually too narrow, so it needn't be nearer the real one than the gap without."], "caution": "Some of these results are doubtful; see the notes after them.", "structure": {"cell": {"a": 7.087, "c": 20.425}, "sites": [["K", "6c", 0, 0, 0.1355], ["Pa", "6c", 0, 0, 0.3369], ["S", "18f", 0.0071, 0.4024, 0.926]], "relaxed_in": "r²SCAN+rVV10", "starting_structure": "a guess, made by putting other elements into another crystal's structure, and relaxing or resizing it with learned potentials"}, "values": {"electron_mass_mₑ": 24, "electron_masses_by_direction_mₑ": {"in the ab plane": 19, "along c": "over 50"}, "electron_density_of_states_mass_mₑ": 15, "effective_density_of_conduction_states_at_300_K_per_cm3": 1.4e+21, "conduction_bottom_at": "near k = (0, 0, 0.49)", "distance_to_the_next_conduction_band_eV": 0.0, "hole_mass_mₑ": 2.1, "hole_masses_by_direction_mₑ": {"in the ab plane": 1.5, "along c": 14}, "hole_density_of_states_mass_mₑ": 2.4, "effective_density_of_valence_states_at_300_K_per_cm3": 9.6e+19, "valence_top_at": "Γ", "distance_to_the_next_valence_band_eV": 0.35}, "ground_state": {"method": "r²SCAN+rVV10", "program": "dft", "energy_above_hull_meV_per_atom": 0, "magnetic_order": "none"}, "notes_on_the_results": {"notes": ["Electrons, whose edge lies at a point near k = (0, 0, 0.49): 19.4 mₑ in the ab plane and 51 along c, with a harmonic mean of 24.5. Their density-of-states mass, with all bands and valleys, is 14.8 mₑ. At the edge's own wavevector, the next band lies 0.06 eV higher. Among the states within 0.1 eV of the edge, that vertical distance falls to zero.", "HSE06 puts the conduction bottom at Γ, so the electrons' masses may differ from these.", "The remaining notes are on the crystal's structure and ground state.", "Learned potentials relaxed some other structures of this formula and put them higher, and DFT didn't calculate them, so one may still be lower."], "on_the_method": {"known_error": "We have no test on bands as narrow as its electrons', whose masses depend strongly on the functional, and whose real carriers often hop as small polarons."}}, "run_times": {"this_property": ["r²SCAN+rVV10 single point with band energies, 2 runs (10 atoms, 50 k-points): 10 s (bands at 1 k-point) and 15 s (bands at 36 k-points) on 4 vCPUs (Intel Xeon).", "r²SCAN+rVV10 single point with band energies, 4 runs (10 atoms, 50 k-points): from 7 s (bands at 205 k-points) to 8 s (bands at 320 k-points) on 16 vCPUs, summing to 31 s.", "BoltzTraP2, band interpolation and Boltzmann transport (10 atoms, 12 bands, 293 irreducible k-points): 5 s on 4 vCPUs (AMD EPYC).", "Together these used 10 vCPU-minutes."]}}